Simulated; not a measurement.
{"series": "Thermal ALD on Ni(111) with CH3CH2I and then H2", "what_changes": "the metal's precursor", "about": "These values are gathered from the members' own records, and the series may have further members that aren't given here. A pair of members is compared in the methods that have both. The methods disagree on it if two put it in opposite orders, each by more than any stated margin, and it's otherwise too close to tell if one is within that margin. Signs are counted likewise. A percentage is null where the mean size is within the margin. Agreement between methods doesn't show that they're right.", "quantities": [{"quantity": "the lowest temperature at which the film grows, limited or not, in K", "methods_and_checks": ["Our own mean-field simulations of thermal ALD on one face of the film, every 25 °C from 50 to 650 °C, with rate constants from plane-wave DFT: rev-vdW-DF2's structures and vibrations, and each functional's single points. Doses are 10 Pa of the precursor for 2 s and 100 Pa of each co-reactant for 10 s. optB88-vdW is close kin to rev-vdW-DF2, and RPBE has no dispersion, which can give a molecule a false barrier to landing. The model has only the film's own surface and buries free carbon only where a quantity says so, so it can miss the decomposition that ends a real window. It assumes that by-products never return, so that an uphill cycle can run, that a dose of Si or B limits itself, and that just one layer of a compound film can react in a cycle, and mixes freely. It also assumes that H and a co-reactant's own species don't crowd the precursor's, though in DFT's layers they do. Many windows rest on that, so a note gives rev-vdW-DF2's value with shared crowding where it differs. Each cycle has its own list of steps, whose choice can change a carbon-bearing precursor's growth hundreds of times, and decide whether there is any. A full layer can jam, since a step's products need their whole size in it, which can give a false lack of growth. Growth can be very sensitive to those sizes: making one residue 7% smaller cut one cycle's a hundredfold, and giving fragments that differ only in H their own sizes, in place of one, moved some onsets by over 200 K, in several functionals alike. Growth counts as the film's where it's near its composition, the precursor doesn't go on depositing with its residues, and no one foreign solid stays favoured, with over one atom a nm² of its foreign elements on the face, through all the doses (in unlimited growth, the precursor's) of the last cycle, or of most of the last ones where they swing. One usually is after some dose, so a real film may be impure. Growth doesn't count as self-limited where a longer dose of the precursor, or of a co-reactant with Al or Zn, was found to raise the deposit steeply, to several layers. All four functionals put every checked deposition from a halide, a carbonyl or RuO4 too far uphill, by about half of its enthalpy's mean size, so a lack of growth, or etching, may be false even where they agree. This model missed our pass mark against published processes (70% of each outcome right, and temperatures within 50 K, better than guessing their median and 75% in order). So did an earlier version, whose cases guided its changes. It ran at its own doses, on flat faces, and is fitted to no case, but wasn't built blind to any. Growth counted, self-limited or not, at any temperature that the paper tried, unless one foreign solid stayed favoured. The figures are rev-vdW-DF2's. Its new cases are too few for a pass. Of 6 processes that grew the metal, it grew it in 3, but all of those are just old cases with one more dose. In 6 that grew an oxide or a nitride, it grew no metal, but nothing else either. For 7 precursors, its temperatures of decomposition were a mean 219 K from the published ones (42% of the absolute temperature; +162 K with its sign), or 120 K (23%; +40 K) if their carbon can become graphite, against 85 K for guessing their median. Many of the published ones are only upper bounds, and one is disputed. On the old cases, which are no test of the changes, it grew the metal in 19 of the 24 that did (RPBE in 4, and rev-vdW-DF2 in 2 if every adsorbate crowds every other), and wrongly in 3 of the 11 that didn't. It was off by 78 K (16%; +58 K) in 18 lowest reported temperatures of growth, against 47 K for guessing, and by 267 K (50%; +255 K) in 8 of decomposition, or 126 K (24%; +37 K) with graphite, against 86 K. Temperatures outside 50 to 650 °C count as those ends, and without graphite 9 of the 15 precursors didn't decompose below 650 °C. Most of the processes that grew the metal burn the ligands of Ru, Rh or Ir, and none confirms the model's growth from a chloride, or of a silicide or an aluminide. The model also missed our pass mark on published processes for Co, Cu, Ni, Pt, W and four nitrides, with no silicide or aluminide among them. They were listed beforehand, but the model was then changed after runs on closely related cycles, and a few weren't calculated. In rev-vdW-DF2 it grew the metal in 13 of 15 that did (7 if every adsorbate crowds every other, and 4 in RPBE), though two of those were only a Cu precursor's own decomposition. The count stayed at 13 until more of nitrogen's steps were added, which made it 14, but that came after these results had been seen, so the gain is no test. It grew the metal in just 2 of 12 more that had been set aside as poorer tests. It grew a conducting nitride in 2 of 10 that did, and only from 450 °C. Of 28 that gave an oxide, another nitride or nothing, it wrongly grew the conductor in 11 (4 with that crowding), and nothing in 14. With O₂ or O₃ as the only co-reactant, all 12 processes of Co, Cu, Ni and W really gave oxides, but it gave the metal in 7. It was off by a mean 122 K (23% of the absolute temperature; +89 K with its sign) in 11 lowest reported temperatures of growth, most of all on the nitrides, against 79 K for guessing their median. In 11 temperatures of decomposition, many only bounds and none on Cu or Ni, it was off by 264 K (51%; +264 K), or 135 K (26%; +84 K) with graphite, against 66 K. Those figures count as 650 °C the 2 that didn't grow below that, and the 7 that didn't decompose (1 with graphite)."], "members": [{"member": "Ni(CH2CHCH2)2", "note": "With shared crowding, 448 K. The cycles already deposit from 398 K in rev-vdW-DF2 (solid C) and 398 K in r²SCAN+rVV10 (solid C), and only the favouring of that solid keeps this from counting. How much of it would form wasn't calculated. At 200 °C rev-vdW-DF2 favours solid C after Ni(CH2CHCH2)2, by 1.19 eV an atom; and C after CH3CH2I, by 1.13 eV an atom. The model keeps such atoms on top, for another dose to remove, so a real film may be less pure, or that solid. The precursor's carbon has no sink in the model's main runs, so any that stays shuts the face, and limits the growth by assumption. A lack of deposition by the precursor alone, or a window's upper end, is therefore no sign that it's stable. In the other limit, if its carbon can also become graphite with no barrier, which may be too easy, the precursor alone first goes on depositing at 150 °C in rev-vdW-DF2. Only bare C atoms and chains become graphite, so any other fragments can jam the face, and delay that by over 100 K.", "rev-vdW-DF2": 423.0, "r²SCAN+rVV10": 448.0, "optB88-vdW": 423.0, "RPBE": 898.0}, {"member": "Ni(CH2CHCH2)Cp", "note": "None up to 923 K in RPBE. The cycles already deposit from 473 K in rev-vdW-DF2 (solid C), 423 K in r²SCAN+rVV10 (solid C) and 423 K in optB88-vdW (solid C), and only the favouring of that solid keeps this from counting. How much of it would form wasn't calculated. At 350 °C rev-vdW-DF2 favours solid C after Ni(CH2CHCH2)Cp, by 1.00 eV an atom; and C after CH3CH2I, by 1.05 eV an atom. The model keeps such atoms on top, for another dose to remove, so a real film may be less pure, or that solid. The precursor's carbon has no sink in the model's main runs, so any that stays shuts the face, and limits the growth by assumption. A lack of deposition by the precursor alone, or a window's upper end, is therefore no sign that it's stable. Only bare C atoms and chains become graphite, so any other fragments can jam the face, and delay that by over 100 K.", "rev-vdW-DF2": 548.0, "r²SCAN+rVV10": 523.0, "optB88-vdW": 548.0}, {"member": "Ni(CO)4", "note": "With shared crowding, 498 K. The cycles already deposit from 348 K in rev-vdW-DF2 (solid C), 348 K in r²SCAN+rVV10 (solid C), 348 K in optB88-vdW (solid C) and 323 K in RPBE (solid C), and only the favouring of that solid keeps this from counting. How much of it would form wasn't calculated. With no Hubbard U, rev-vdW-DF2 forms NiO from its elements with a static energy of -1.50 eV, 40% less in size than r²SCAN+rVV10's -2.51, so it may miss an oxide. The precursor's carbon has no sink in the model's main runs, so any that stays shuts the face, and limits the growth by assumption. A lack of deposition by the precursor alone, or a window's upper end, is therefore no sign that it's stable. In the other limit, if its carbon can also become graphite with no barrier, which may be too easy, the precursor alone first goes on depositing at 75 °C in rev-vdW-DF2. Only bare C atoms and chains become graphite, so any other fragments can jam the face, and delay that by over 100 K.", "rev-vdW-DF2": 473.0, "r²SCAN+rVV10": 473.0, "optB88-vdW": 473.0, "RPBE": 498.0}, {"member": "Ni(EtCp)2", "note": "None up to 923 K in RPBE. With shared crowding, 698 K. At 500 °C rev-vdW-DF2 favours solid C after Ni(EtCp)2, by 1.13 eV an atom; and C after CH3CH2I, by 1.20 eV an atom. The model keeps such atoms on top, for another dose to remove, so a real film may be less pure, or that solid. The precursor's carbon has no sink in the model's main runs, so any that stays shuts the face, and limits the growth by assumption. A lack of deposition by the precursor alone, or a window's upper end, is therefore no sign that it's stable. In the other limit, if its carbon can also become graphite with no barrier, which may be too easy, the precursor alone first goes on depositing at 350 °C in rev-vdW-DF2. Only bare C atoms and chains become graphite, so any other fragments can jam the face, and delay that by over 100 K. At 400 °C in r²SCAN+rVV10, where no growth is given, Ni starts to deposit within 200 more cycles, though perhaps not as the pure film. A functional was run so long at one temperature at most, so growth may start late at others too.", "rev-vdW-DF2": 773.0, "r²SCAN+rVV10": 698.0, "optB88-vdW": 823.0}, {"member": "Ni(Me-amd)2", "note": "None up to 923 K in RPBE. With shared crowding, 673 K. At 350 °C rev-vdW-DF2 favours solid C after Ni(Me-amd)2, by 0.99 eV an atom; and C after CH3CH2I, by 1.13 eV an atom. The model keeps such atoms on top, for another dose to remove, so a real film may be less pure, or that solid. The precursor's carbon has no sink in the model's main runs, so any that stays shuts the face, and limits the growth by assumption. A lack of deposition by the precursor alone, or a window's upper end, is therefore no sign that it's stable. Only bare C atoms and chains become graphite, so any other fragments can jam the face, and delay that by over 100 K.", "rev-vdW-DF2": 548.0, "r²SCAN+rVV10": 573.0, "optB88-vdW": 573.0}, {"member": "Ni(acac)2", "note": "None up to 923 K in RPBE. With shared crowding, 548 K. The cycles already deposit from 448 K in optB88-vdW (solid C), and only the favouring of that solid keeps this from counting. How much of it would form wasn't calculated. The model keeps such atoms on top, for another dose to remove, so a real film may be less pure, or that solid. With no Hubbard U, rev-vdW-DF2 forms NiO from its elements with a static energy of -1.50 eV, 40% less in size than r²SCAN+rVV10's -2.51, so it may miss an oxide. The precursor's carbon has no sink in the model's main runs, so any that stays shuts the face, and limits the growth by assumption. A lack of deposition by the precursor alone, or a window's upper end, is therefore no sign that it's stable. In the other limit, if its carbon can also become graphite with no barrier, which may be too easy, the precursor alone first goes on depositing at 225 °C in rev-vdW-DF2. Only bare C atoms and chains become graphite, so any other fragments can jam the face, and delay that by over 100 K.", "rev-vdW-DF2": 473.0, "r²SCAN+rVV10": 473.0, "optB88-vdW": 473.0}, {"member": "Ni(dmap)2", "note": "None up to 923 K in RPBE. With shared crowding, 498 K. The cycles already deposit from 373 K in rev-vdW-DF2 (solid C), 423 K in r²SCAN+rVV10 (solid C) and 398 K in optB88-vdW (solid C), and only the favouring of that solid keeps this from counting. How much of it would form wasn't calculated. At 275 °C rev-vdW-DF2 favours solid C after Ni(dmap)2, by 1.07 eV an atom; and C after CH3CH2I, by 1.00 eV an atom. The model keeps such atoms on top, for another dose to remove, so a real film may be less pure, or that solid. With no Hubbard U, rev-vdW-DF2 forms NiO from its elements with a static energy of -1.50 eV, 40% less in size than r²SCAN+rVV10's -2.51, so it may miss an oxide. The precursor's carbon has no sink in the model's main runs, so any that stays shuts the face, and limits the growth by assumption. A lack of deposition by the precursor alone, or a window's upper end, is therefore no sign that it's stable. In the other limit, if its carbon can also become graphite with no barrier, which may be too easy, the precursor alone first goes on depositing at 150 °C in rev-vdW-DF2. Only bare C atoms and chains become graphite, so any other fragments can jam the face, and delay that by over 100 K. At 100 °C in optB88-vdW, where no growth is given, Ni starts to deposit within 200 more cycles, though perhaps not as the pure film. A functional was run so long at one temperature at most, so growth may start late at others too.", "rev-vdW-DF2": 473.0, "r²SCAN+rVV10": 473.0, "optB88-vdW": 498.0}, {"member": "Ni(iPr-dad)2", "note": "None up to 923 K in RPBE. With shared crowding, 548 K. The cycles already deposit from 473 K in rev-vdW-DF2 (solid C), 473 K in r²SCAN+rVV10 (solid C) and 498 K in optB88-vdW (solid C), and only the favouring of that solid keeps this from counting. How much of it would form wasn't calculated. At 325 °C rev-vdW-DF2 favours solid C after Ni(iPr-dad)2, by 0.98 eV an atom; and C after CH3CH2I, by 1.04 eV an atom. The model keeps such atoms on top, for another dose to remove, so a real film may be less pure, or that solid. The precursor's carbon has no sink in the model's main runs, so any that stays shuts the face, and limits the growth by assumption. A lack of deposition by the precursor alone, or a window's upper end, is therefore no sign that it's stable. In the other limit, if its carbon can also become graphite with no barrier, which may be too easy, the precursor alone first goes on depositing at 200 °C in rev-vdW-DF2. Only bare C atoms and chains become graphite, so any other fragments can jam the face, and delay that by over 100 K.", "rev-vdW-DF2": 523.0, "r²SCAN+rVV10": 548.0, "optB88-vdW": 548.0}, {"member": "Ni(tmeda)Cl2", "note": "The cycles already deposit from 548 K in RPBE (solid C), and only the favouring of that solid keeps this from counting. How much of it would form wasn't calculated. The precursor's carbon has no sink in the model's main runs, so any that stays shuts the face, and limits the growth by assumption. A lack of deposition by the precursor alone, or a window's upper end, is therefore no sign that it's stable. In the other limit, if its carbon can also become graphite with no barrier, which may be too easy, the precursor alone first goes on depositing at 500 °C in rev-vdW-DF2. Only bare C atoms and chains become graphite, so any other fragments can jam the face, and delay that by over 100 K. Each functional takes free Ni(tmeda)Cl2 at its own lowest spin, with 0 unpaired electrons in rev-vdW-DF2, but 2 in r²SCAN+rVV10 and 2 in RPBE. On the face they all began from rev-vdW-DF2's spin, so one that favours another may bind it too weakly, by up to several tenths of an eV.", "rev-vdW-DF2": 448.0, "r²SCAN+rVV10": 548.0, "optB88-vdW": 423.0, "RPBE": 598.0}, {"member": "NiCl2", "note": "Perhaps lower in RPBE. At 275 °C rev-vdW-DF2 favours solid NiCl2 after NiCl2, by 0.06 eV an atom. The model keeps such atoms on top, for another dose to remove, so a real film may be less pure, or that solid. For this halide the functionals may err downhill. rev-vdW-DF2's enthalpy of NiCl2(g) → Ni(s) + Cl2(g) at 25 °C is 0.29 eV, 63% under CCSD(T)'s 0.78 (which uses the metal's measured sublimation), and optB88-vdW's is near it. So their growth, above all by the precursor alone, may be false or begin too cold. In rev-vdW-DF2 NiCl2's dose is over 10,000 times its vapour pressure at 50 to 275 °C, so it would probably just condense there. The model doesn't let it, so any growth there may be false.", "rev-vdW-DF2": 423.0, "r²SCAN+rVV10": 473.0, "optB88-vdW": 398.0, "RPBE": 323.0}, {"member": "NiCp(NO)", "note": "With shared crowding, 498 K. The cycles already deposit from 498 K in rev-vdW-DF2 (solid C) and 448 K in r²SCAN+rVV10 (solid C), and only the favouring of that solid keeps this from counting. How much of it would form wasn't calculated. At 350 °C rev-vdW-DF2 favours solid C after NiCp(NO), by 1.21 eV an atom; and C after CH3CH2I, by 1.13 eV an atom. The model keeps such atoms on top, for another dose to remove, so a real film may be less pure, or that solid. With no Hubbard U, rev-vdW-DF2 forms NiO from its elements with a static energy of -1.50 eV, 40% less in size than r²SCAN+rVV10's -2.51, so it may miss an oxide. The precursor's carbon has no sink in the model's main runs, so any that stays shuts the face, and limits the growth by assumption. A lack of deposition by the precursor alone, or a window's upper end, is therefore no sign that it's stable. Only bare C atoms and chains become graphite, so any other fragments can jam the face, and delay that by over 100 K.", "rev-vdW-DF2": 548.0, "r²SCAN+rVV10": 523.0, "optB88-vdW": 498.0, "RPBE": 498.0}, {"member": "NiCp2", "note": "None up to 923 K in RPBE. With shared crowding, 323 K. The cycles already deposit from 323 K in rev-vdW-DF2 (solid C), 323 K in r²SCAN+rVV10 (solid C) and 323 K in optB88-vdW (solid C), and only the favouring of that solid keeps this from counting. How much of it would form wasn't calculated. At 350 °C rev-vdW-DF2 favours solid C after NiCp2, by 1.06 eV an atom; and C after CH3CH2I, by 1.06 eV an atom. The model keeps such atoms on top, for another dose to remove, so a real film may be less pure, or that solid. The precursor's carbon has no sink in the model's main runs, so any that stays shuts the face, and limits the growth by assumption. A lack of deposition by the precursor alone, or a window's upper end, is therefore no sign that it's stable. In the other limit, if its carbon can also become graphite with no barrier, which may be too easy, the precursor alone first goes on depositing at 275 °C in rev-vdW-DF2. Only bare C atoms and chains become graphite, so any other fragments can jam the face, and delay that by over 100 K.", "rev-vdW-DF2": 548.0, "r²SCAN+rVV10": 348.0, "optB88-vdW": 548.0}], "agreement": {"all methods but RPBE": {"on_each_member's_sign": {"agree": 12, "disagree": 0}, "on_each_pair's_order": {"agree": 28, "disagree": 10, "too_close_to_tell": 28}}, "all methods": {"on_each_member's_sign": {"agree": 12, "disagree": 0}, "on_each_pair's_order": {"agree": 27, "disagree": 14}}, "r²SCAN+rVV10 against rev-vdW-DF2": {"on_each_member's_sign": {"agree": 12, "disagree": 0}, "on_each_pair's_order": {"agree": 31, "disagree": 6, "too_close_to_tell": 29}, "mean_difference": -8.33, "mean_absolute_difference_as_percent_of_the_mean_size": 8.9, "mean_absolute_difference_in_changes_between_members_as_percent_of_their_mean_size": 80.6}, "optB88-vdW against rev-vdW-DF2": {"on_each_member's_sign": {"agree": 12, "disagree": 0}, "on_each_pair's_order": {"agree": 44, "disagree": 0, "too_close_to_tell": 22}, "mean_difference": 2.08, "mean_absolute_difference_as_percent_of_the_mean_size": 3.6, "mean_absolute_difference_in_changes_between_members_as_percent_of_their_mean_size": 32.0}, "RPBE against rev-vdW-DF2": {"on_each_member's_sign": {"agree": 5, "disagree": 0}, "on_each_pair's_order": {"agree": 2, "disagree": 3, "too_close_to_tell": 5}, "mean_difference": 100.0, "mean_absolute_difference_as_percent_of_the_mean_size": 34.6, "mean_absolute_difference_in_changes_between_members_as_percent_of_their_mean_size": 450.0}}}, {"quantity": "the lowest temperature at which the precursor by itself goes on depositing its metal, or a carbide, nitride, oxide or phosphide of it, in K", "methods_and_checks": ["Our own mean-field simulations of thermal ALD on one face of the film, every 25 °C from 50 to 650 °C, with rate constants from plane-wave DFT: rev-vdW-DF2's structures and vibrations, and each functional's single points. Doses are 10 Pa of the precursor for 2 s and 100 Pa of each co-reactant for 10 s. optB88-vdW is close kin to rev-vdW-DF2, and RPBE has no dispersion, which can give a molecule a false barrier to landing. The model has only the film's own surface and buries free carbon only where a quantity says so, so it can miss the decomposition that ends a real window. It assumes that by-products never return, so that an uphill cycle can run, that a dose of Si or B limits itself, and that just one layer of a compound film can react in a cycle, and mixes freely. It also assumes that H and a co-reactant's own species don't crowd the precursor's, though in DFT's layers they do. Many windows rest on that, so a note gives rev-vdW-DF2's value with shared crowding where it differs. Each cycle has its own list of steps, whose choice can change a carbon-bearing precursor's growth hundreds of times, and decide whether there is any. A full layer can jam, since a step's products need their whole size in it, which can give a false lack of growth. Growth can be very sensitive to those sizes: making one residue 7% smaller cut one cycle's a hundredfold, and giving fragments that differ only in H their own sizes, in place of one, moved some onsets by over 200 K, in several functionals alike. Growth counts as the film's where it's near its composition, the precursor doesn't go on depositing with its residues, and no one foreign solid stays favoured, with over one atom a nm² of its foreign elements on the face, through all the doses (in unlimited growth, the precursor's) of the last cycle, or of most of the last ones where they swing. One usually is after some dose, so a real film may be impure. Growth doesn't count as self-limited where a longer dose of the precursor, or of a co-reactant with Al or Zn, was found to raise the deposit steeply, to several layers. All four functionals put every checked deposition from a halide, a carbonyl or RuO4 too far uphill, by about half of its enthalpy's mean size, so a lack of growth, or etching, may be false even where they agree. This model missed our pass mark against published processes (70% of each outcome right, and temperatures within 50 K, better than guessing their median and 75% in order). So did an earlier version, whose cases guided its changes. It ran at its own doses, on flat faces, and is fitted to no case, but wasn't built blind to any. Growth counted, self-limited or not, at any temperature that the paper tried, unless one foreign solid stayed favoured. The figures are rev-vdW-DF2's. Its new cases are too few for a pass. Of 6 processes that grew the metal, it grew it in 3, but all of those are just old cases with one more dose. In 6 that grew an oxide or a nitride, it grew no metal, but nothing else either. For 7 precursors, its temperatures of decomposition were a mean 219 K from the published ones (42% of the absolute temperature; +162 K with its sign), or 120 K (23%; +40 K) if their carbon can become graphite, against 85 K for guessing their median. Many of the published ones are only upper bounds, and one is disputed. On the old cases, which are no test of the changes, it grew the metal in 19 of the 24 that did (RPBE in 4, and rev-vdW-DF2 in 2 if every adsorbate crowds every other), and wrongly in 3 of the 11 that didn't. It was off by 78 K (16%; +58 K) in 18 lowest reported temperatures of growth, against 47 K for guessing, and by 267 K (50%; +255 K) in 8 of decomposition, or 126 K (24%; +37 K) with graphite, against 86 K. Temperatures outside 50 to 650 °C count as those ends, and without graphite 9 of the 15 precursors didn't decompose below 650 °C. Most of the processes that grew the metal burn the ligands of Ru, Rh or Ir, and none confirms the model's growth from a chloride, or of a silicide or an aluminide. The model also missed our pass mark on published processes for Co, Cu, Ni, Pt, W and four nitrides, with no silicide or aluminide among them. They were listed beforehand, but the model was then changed after runs on closely related cycles, and a few weren't calculated. In rev-vdW-DF2 it grew the metal in 13 of 15 that did (7 if every adsorbate crowds every other, and 4 in RPBE), though two of those were only a Cu precursor's own decomposition. The count stayed at 13 until more of nitrogen's steps were added, which made it 14, but that came after these results had been seen, so the gain is no test. It grew the metal in just 2 of 12 more that had been set aside as poorer tests. It grew a conducting nitride in 2 of 10 that did, and only from 450 °C. Of 28 that gave an oxide, another nitride or nothing, it wrongly grew the conductor in 11 (4 with that crowding), and nothing in 14. With O₂ or O₃ as the only co-reactant, all 12 processes of Co, Cu, Ni and W really gave oxides, but it gave the metal in 7. It was off by a mean 122 K (23% of the absolute temperature; +89 K with its sign) in 11 lowest reported temperatures of growth, most of all on the nitrides, against 79 K for guessing their median. In 11 temperatures of decomposition, many only bounds and none on Cu or Ni, it was off by 264 K (51%; +264 K), or 135 K (26%; +84 K) with graphite, against 66 K. Those figures count as 650 °C the 2 that didn't grow below that, and the 7 that didn't decompose (1 with graphite)."], "members": [{"member": "Ni(CH2CHCH2)2", "note": "No temperature can be given in RPBE. With shared crowding, 473 K. The precursor's carbon has no sink in the model's main runs, so any that stays shuts the face, and limits the growth by assumption. A lack of deposition by the precursor alone, or a window's upper end, is therefore no sign that it's stable. In the other limit, if its carbon can also become graphite with no barrier, which may be too easy, the precursor alone first goes on depositing at 150 °C in rev-vdW-DF2. Only bare C atoms and chains become graphite, so any other fragments can jam the face, and delay that by over 100 K.", "rev-vdW-DF2": 498.0, "r²SCAN+rVV10": 573.0, "optB88-vdW": 473.0}, {"member": "Ni(CH2CHCH2)Cp", "note": "No temperature can be given in RPBE. With shared crowding, 798 K. The precursor's carbon has no sink in the model's main runs, so any that stays shuts the face, and limits the growth by assumption. A lack of deposition by the precursor alone, or a window's upper end, is therefore no sign that it's stable. Only bare C atoms and chains become graphite, so any other fragments can jam the face, and delay that by over 100 K.", "rev-vdW-DF2": 823.0, "r²SCAN+rVV10": 873.0, "optB88-vdW": 798.0}, {"member": "Ni(CO)4", "note": "Perhaps lower in RPBE. With no Hubbard U, rev-vdW-DF2 forms NiO from its elements with a static energy of -1.50 eV, 40% less in size than r²SCAN+rVV10's -2.51, so it may miss an oxide. The precursor's carbon has no sink in the model's main runs, so any that stays shuts the face, and limits the growth by assumption. A lack of deposition by the precursor alone, or a window's upper end, is therefore no sign that it's stable. In the other limit, if its carbon can also become graphite with no barrier, which may be too easy, the precursor alone first goes on depositing at 75 °C in rev-vdW-DF2. Only bare C atoms and chains become graphite, so any other fragments can jam the face, and delay that by over 100 K.", "rev-vdW-DF2": 348.0, "r²SCAN+rVV10": 348.0, "optB88-vdW": 348.0, "RPBE": 323.0}, {"member": "Ni(EtCp)2", "note": "No temperature can be given in rev-vdW-DF2, r²SCAN+rVV10, optB88-vdW and RPBE. The precursor's carbon has no sink in the model's main runs, so any that stays shuts the face, and limits the growth by assumption. A lack of deposition by the precursor alone, or a window's upper end, is therefore no sign that it's stable. In the other limit, if its carbon can also become graphite with no barrier, which may be too easy, the precursor alone first goes on depositing at 350 °C in rev-vdW-DF2. Only bare C atoms and chains become graphite, so any other fragments can jam the face, and delay that by over 100 K."}, {"member": "Ni(Me-amd)2", "note": "No temperature can be given in rev-vdW-DF2, r²SCAN+rVV10, optB88-vdW and RPBE. The precursor's carbon has no sink in the model's main runs, so any that stays shuts the face, and limits the growth by assumption. A lack of deposition by the precursor alone, or a window's upper end, is therefore no sign that it's stable. Only bare C atoms and chains become graphite, so any other fragments can jam the face, and delay that by over 100 K."}, {"member": "Ni(acac)2", "note": "No temperature can be given in rev-vdW-DF2, r²SCAN+rVV10, optB88-vdW and RPBE. With no Hubbard U, rev-vdW-DF2 forms NiO from its elements with a static energy of -1.50 eV, 40% less in size than r²SCAN+rVV10's -2.51, so it may miss an oxide. The precursor's carbon has no sink in the model's main runs, so any that stays shuts the face, and limits the growth by assumption. A lack of deposition by the precursor alone, or a window's upper end, is therefore no sign that it's stable. In the other limit, if its carbon can also become graphite with no barrier, which may be too easy, the precursor alone first goes on depositing at 225 °C in rev-vdW-DF2. Only bare C atoms and chains become graphite, so any other fragments can jam the face, and delay that by over 100 K."}, {"member": "Ni(dmap)2", "note": "No temperature can be given in r²SCAN+rVV10 and RPBE. With shared crowding, 473 K. With no Hubbard U, rev-vdW-DF2 forms NiO from its elements with a static energy of -1.50 eV, 40% less in size than r²SCAN+rVV10's -2.51, so it may miss an oxide. The precursor's carbon has no sink in the model's main runs, so any that stays shuts the face, and limits the growth by assumption. A lack of deposition by the precursor alone, or a window's upper end, is therefore no sign that it's stable. In the other limit, if its carbon can also become graphite with no barrier, which may be too easy, the precursor alone first goes on depositing at 150 °C in rev-vdW-DF2. Only bare C atoms and chains become graphite, so any other fragments can jam the face, and delay that by over 100 K.", "rev-vdW-DF2": 448.0, "optB88-vdW": 448.0}, {"member": "Ni(iPr-dad)2", "note": "No temperature can be given in rev-vdW-DF2, r²SCAN+rVV10, optB88-vdW and RPBE. The precursor's carbon has no sink in the model's main runs, so any that stays shuts the face, and limits the growth by assumption. A lack of deposition by the precursor alone, or a window's upper end, is therefore no sign that it's stable. In the other limit, if its carbon can also become graphite with no barrier, which may be too easy, the precursor alone first goes on depositing at 200 °C in rev-vdW-DF2. Only bare C atoms and chains become graphite, so any other fragments can jam the face, and delay that by over 100 K."}, {"member": "Ni(tmeda)Cl2", "note": "No temperature can be given in r²SCAN+rVV10. With shared crowding, 798 K. The precursor's carbon has no sink in the model's main runs, so any that stays shuts the face, and limits the growth by assumption. A lack of deposition by the precursor alone, or a window's upper end, is therefore no sign that it's stable. In the other limit, if its carbon can also become graphite with no barrier, which may be too easy, the precursor alone first goes on depositing at 500 °C in rev-vdW-DF2. Only bare C atoms and chains become graphite, so any other fragments can jam the face, and delay that by over 100 K. Each functional takes free Ni(tmeda)Cl2 at its own lowest spin, with 0 unpaired electrons in rev-vdW-DF2, but 2 in r²SCAN+rVV10 and 2 in RPBE. On the face they all began from rev-vdW-DF2's spin, so one that favours another may bind it too weakly, by up to several tenths of an eV.", "rev-vdW-DF2": 773.0, "optB88-vdW": 823.0, "RPBE": 623.0}, {"member": "NiCl2", "note": "For this halide the functionals may err downhill. rev-vdW-DF2's enthalpy of NiCl2(g) → Ni(s) + Cl2(g) at 25 °C is 0.29 eV, 63% under CCSD(T)'s 0.78 (which uses the metal's measured sublimation), and optB88-vdW's is near it. So their growth, above all by the precursor alone, may be false or begin too cold. In rev-vdW-DF2 NiCl2's dose is over 10,000 times its vapour pressure at 50 to 275 °C, so it would probably just condense there. The model doesn't let it, so any growth there may be false.", "rev-vdW-DF2": 598.0, "r²SCAN+rVV10": 923.0, "optB88-vdW": 623.0, "RPBE": 923.0}, {"member": "NiCp(NO)", "note": "With shared crowding, 823 K. With no Hubbard U, rev-vdW-DF2 forms NiO from its elements with a static energy of -1.50 eV, 40% less in size than r²SCAN+rVV10's -2.51, so it may miss an oxide. The precursor's carbon has no sink in the model's main runs, so any that stays shuts the face, and limits the growth by assumption. A lack of deposition by the precursor alone, or a window's upper end, is therefore no sign that it's stable. Only bare C atoms and chains become graphite, so any other fragments can jam the face, and delay that by over 100 K.", "rev-vdW-DF2": 798.0, "r²SCAN+rVV10": 773.0, "optB88-vdW": 798.0, "RPBE": 673.0}, {"member": "NiCp2", "note": "No temperature can be given in rev-vdW-DF2, r²SCAN+rVV10, optB88-vdW and RPBE. The precursor's carbon has no sink in the model's main runs, so any that stays shuts the face, and limits the growth by assumption. A lack of deposition by the precursor alone, or a window's upper end, is therefore no sign that it's stable. In the other limit, if its carbon can also become graphite with no barrier, which may be too easy, the precursor alone first goes on depositing at 275 °C in rev-vdW-DF2. Only bare C atoms and chains become graphite, so any other fragments can jam the face, and delay that by over 100 K."}], "agreement": {"all methods but RPBE": {"on_each_member's_sign": {"agree": 7, "disagree": 0}, "on_each_pair's_order": {"agree": 15, "disagree": 2, "too_close_to_tell": 4}}, "all methods": {"on_each_member's_sign": {"agree": 7, "disagree": 0}, "on_each_pair's_order": {"agree": 14, "disagree": 3, "too_close_to_tell": 4}}, "optB88-vdW against rev-vdW-DF2": {"on_each_member's_sign": {"agree": 7, "disagree": 0}, "on_each_pair's_order": {"agree": 17, "disagree": 0, "too_close_to_tell": 4}, "mean_difference": 3.57, "mean_absolute_difference_as_percent_of_the_mean_size": 2.9, "mean_absolute_difference_in_changes_between_members_as_percent_of_their_mean_size": 13.5}, "r²SCAN+rVV10 against rev-vdW-DF2": {"on_each_member's_sign": {"agree": 5, "disagree": 0}, "on_each_pair's_order": {"agree": 7, "disagree": 2, "too_close_to_tell": 1}, "mean_difference": 85.0, "mean_absolute_difference_as_percent_of_the_mean_size": 15.5, "mean_absolute_difference_in_changes_between_members_as_percent_of_their_mean_size": 62.0}, "RPBE against rev-vdW-DF2": {"on_each_member's_sign": {"agree": 4, "disagree": 0}, "on_each_pair's_order": {"agree": 3, "disagree": 2, "too_close_to_tell": 1}, "mean_difference": 6.25, "mean_absolute_difference_as_percent_of_the_mean_size": 24.8, "mean_absolute_difference_in_changes_between_members_as_percent_of_their_mean_size": 100.0}}}, {"quantity": "the lowest temperature at which one dose of the precursor by itself leaves a C atom a nm² in broken ligands, in K", "methods_and_checks": ["Our own mean-field simulations of thermal ALD on one face of the film, every 25 °C from 50 to 650 °C, with rate constants from plane-wave DFT: rev-vdW-DF2's structures and vibrations, and each functional's single points. Doses are 10 Pa of the precursor for 2 s and 100 Pa of each co-reactant for 10 s. optB88-vdW is close kin to rev-vdW-DF2, and RPBE has no dispersion, which can give a molecule a false barrier to landing. The model has only the film's own surface and buries free carbon only where a quantity says so, so it can miss the decomposition that ends a real window. It assumes that by-products never return, so that an uphill cycle can run, that a dose of Si or B limits itself, and that just one layer of a compound film can react in a cycle, and mixes freely. It also assumes that H and a co-reactant's own species don't crowd the precursor's, though in DFT's layers they do. Many windows rest on that, so a note gives rev-vdW-DF2's value with shared crowding where it differs. Each cycle has its own list of steps, whose choice can change a carbon-bearing precursor's growth hundreds of times, and decide whether there is any. A full layer can jam, since a step's products need their whole size in it, which can give a false lack of growth. Growth can be very sensitive to those sizes: making one residue 7% smaller cut one cycle's a hundredfold, and giving fragments that differ only in H their own sizes, in place of one, moved some onsets by over 200 K, in several functionals alike. Growth counts as the film's where it's near its composition, the precursor doesn't go on depositing with its residues, and no one foreign solid stays favoured, with over one atom a nm² of its foreign elements on the face, through all the doses (in unlimited growth, the precursor's) of the last cycle, or of most of the last ones where they swing. One usually is after some dose, so a real film may be impure. Growth doesn't count as self-limited where a longer dose of the precursor, or of a co-reactant with Al or Zn, was found to raise the deposit steeply, to several layers. All four functionals put every checked deposition from a halide, a carbonyl or RuO4 too far uphill, by about half of its enthalpy's mean size, so a lack of growth, or etching, may be false even where they agree. This model missed our pass mark against published processes (70% of each outcome right, and temperatures within 50 K, better than guessing their median and 75% in order). So did an earlier version, whose cases guided its changes. It ran at its own doses, on flat faces, and is fitted to no case, but wasn't built blind to any. Growth counted, self-limited or not, at any temperature that the paper tried, unless one foreign solid stayed favoured. The figures are rev-vdW-DF2's. Its new cases are too few for a pass. Of 6 processes that grew the metal, it grew it in 3, but all of those are just old cases with one more dose. In 6 that grew an oxide or a nitride, it grew no metal, but nothing else either. For 7 precursors, its temperatures of decomposition were a mean 219 K from the published ones (42% of the absolute temperature; +162 K with its sign), or 120 K (23%; +40 K) if their carbon can become graphite, against 85 K for guessing their median. Many of the published ones are only upper bounds, and one is disputed. On the old cases, which are no test of the changes, it grew the metal in 19 of the 24 that did (RPBE in 4, and rev-vdW-DF2 in 2 if every adsorbate crowds every other), and wrongly in 3 of the 11 that didn't. It was off by 78 K (16%; +58 K) in 18 lowest reported temperatures of growth, against 47 K for guessing, and by 267 K (50%; +255 K) in 8 of decomposition, or 126 K (24%; +37 K) with graphite, against 86 K. Temperatures outside 50 to 650 °C count as those ends, and without graphite 9 of the 15 precursors didn't decompose below 650 °C. Most of the processes that grew the metal burn the ligands of Ru, Rh or Ir, and none confirms the model's growth from a chloride, or of a silicide or an aluminide. The model also missed our pass mark on published processes for Co, Cu, Ni, Pt, W and four nitrides, with no silicide or aluminide among them. They were listed beforehand, but the model was then changed after runs on closely related cycles, and a few weren't calculated. In rev-vdW-DF2 it grew the metal in 13 of 15 that did (7 if every adsorbate crowds every other, and 4 in RPBE), though two of those were only a Cu precursor's own decomposition. The count stayed at 13 until more of nitrogen's steps were added, which made it 14, but that came after these results had been seen, so the gain is no test. It grew the metal in just 2 of 12 more that had been set aside as poorer tests. It grew a conducting nitride in 2 of 10 that did, and only from 450 °C. Of 28 that gave an oxide, another nitride or nothing, it wrongly grew the conductor in 11 (4 with that crowding), and nothing in 14. With O₂ or O₃ as the only co-reactant, all 12 processes of Co, Cu, Ni and W really gave oxides, but it gave the metal in 7. It was off by a mean 122 K (23% of the absolute temperature; +89 K with its sign) in 11 lowest reported temperatures of growth, most of all on the nitrides, against 79 K for guessing their median. In 11 temperatures of decomposition, many only bounds and none on Cu or Ni, it was off by 264 K (51%; +264 K), or 135 K (26%; +84 K) with graphite, against 66 K. Those figures count as 650 °C the 2 that didn't grow below that, and the 7 that didn't decompose (1 with graphite)."], "members": [{"member": "Ni(CH2CHCH2)2", "note": "Perhaps lower in rev-vdW-DF2, r²SCAN+rVV10 and optB88-vdW. The precursor's carbon has no sink in the model's main runs, so any that stays shuts the face, and limits the growth by assumption. A lack of deposition by the precursor alone, or a window's upper end, is therefore no sign that it's stable. In the other limit, if its carbon can also become graphite with no barrier, which may be too easy, the precursor alone first goes on depositing at 150 °C in rev-vdW-DF2. Only bare C atoms and chains become graphite, so any other fragments can jam the face, and delay that by over 100 K.", "rev-vdW-DF2": 323.0, "r²SCAN+rVV10": 323.0, "optB88-vdW": 323.0, "RPBE": 923.0}, {"member": "Ni(CH2CHCH2)Cp", "note": "None up to 923 K in RPBE. Perhaps lower in rev-vdW-DF2, r²SCAN+rVV10 and optB88-vdW. The precursor's carbon has no sink in the model's main runs, so any that stays shuts the face, and limits the growth by assumption. A lack of deposition by the precursor alone, or a window's upper end, is therefore no sign that it's stable. Only bare C atoms and chains become graphite, so any other fragments can jam the face, and delay that by over 100 K.", "rev-vdW-DF2": 323.0, "r²SCAN+rVV10": 323.0, "optB88-vdW": 323.0}, {"member": "Ni(CO)4", "note": "None up to 923 K in rev-vdW-DF2, r²SCAN+rVV10, optB88-vdW and RPBE. With no Hubbard U, rev-vdW-DF2 forms NiO from its elements with a static energy of -1.50 eV, 40% less in size than r²SCAN+rVV10's -2.51, so it may miss an oxide. The precursor's carbon has no sink in the model's main runs, so any that stays shuts the face, and limits the growth by assumption. A lack of deposition by the precursor alone, or a window's upper end, is therefore no sign that it's stable. In the other limit, if its carbon can also become graphite with no barrier, which may be too easy, the precursor alone first goes on depositing at 75 °C in rev-vdW-DF2. Only bare C atoms and chains become graphite, so any other fragments can jam the face, and delay that by over 100 K."}, {"member": "Ni(EtCp)2", "note": "None up to 923 K in RPBE. Perhaps lower in rev-vdW-DF2, r²SCAN+rVV10 and optB88-vdW. The precursor's carbon has no sink in the model's main runs, so any that stays shuts the face, and limits the growth by assumption. A lack of deposition by the precursor alone, or a window's upper end, is therefore no sign that it's stable. In the other limit, if its carbon can also become graphite with no barrier, which may be too easy, the precursor alone first goes on depositing at 350 °C in rev-vdW-DF2. Only bare C atoms and chains become graphite, so any other fragments can jam the face, and delay that by over 100 K.", "rev-vdW-DF2": 323.0, "r²SCAN+rVV10": 323.0, "optB88-vdW": 323.0}, {"member": "Ni(Me-amd)2", "note": "None up to 923 K in RPBE. Perhaps lower in rev-vdW-DF2, r²SCAN+rVV10 and optB88-vdW. The precursor's carbon has no sink in the model's main runs, so any that stays shuts the face, and limits the growth by assumption. A lack of deposition by the precursor alone, or a window's upper end, is therefore no sign that it's stable. Only bare C atoms and chains become graphite, so any other fragments can jam the face, and delay that by over 100 K.", "rev-vdW-DF2": 323.0, "r²SCAN+rVV10": 323.0, "optB88-vdW": 323.0}, {"member": "Ni(acac)2", "note": "None up to 923 K in RPBE. Perhaps lower in rev-vdW-DF2, r²SCAN+rVV10 and optB88-vdW. With no Hubbard U, rev-vdW-DF2 forms NiO from its elements with a static energy of -1.50 eV, 40% less in size than r²SCAN+rVV10's -2.51, so it may miss an oxide. The precursor's carbon has no sink in the model's main runs, so any that stays shuts the face, and limits the growth by assumption. A lack of deposition by the precursor alone, or a window's upper end, is therefore no sign that it's stable. In the other limit, if its carbon can also become graphite with no barrier, which may be too easy, the precursor alone first goes on depositing at 225 °C in rev-vdW-DF2. Only bare C atoms and chains become graphite, so any other fragments can jam the face, and delay that by over 100 K.", "rev-vdW-DF2": 323.0, "r²SCAN+rVV10": 323.0, "optB88-vdW": 323.0}, {"member": "Ni(dmap)2", "note": "None up to 923 K in RPBE. Perhaps lower in rev-vdW-DF2, r²SCAN+rVV10 and optB88-vdW. With no Hubbard U, rev-vdW-DF2 forms NiO from its elements with a static energy of -1.50 eV, 40% less in size than r²SCAN+rVV10's -2.51, so it may miss an oxide. The precursor's carbon has no sink in the model's main runs, so any that stays shuts the face, and limits the growth by assumption. A lack of deposition by the precursor alone, or a window's upper end, is therefore no sign that it's stable. In the other limit, if its carbon can also become graphite with no barrier, which may be too easy, the precursor alone first goes on depositing at 150 °C in rev-vdW-DF2. Only bare C atoms and chains become graphite, so any other fragments can jam the face, and delay that by over 100 K.", "rev-vdW-DF2": 323.0, "r²SCAN+rVV10": 323.0, "optB88-vdW": 323.0}, {"member": "Ni(iPr-dad)2", "note": "None up to 923 K in RPBE. Perhaps lower in rev-vdW-DF2, r²SCAN+rVV10 and optB88-vdW. The precursor's carbon has no sink in the model's main runs, so any that stays shuts the face, and limits the growth by assumption. A lack of deposition by the precursor alone, or a window's upper end, is therefore no sign that it's stable. In the other limit, if its carbon can also become graphite with no barrier, which may be too easy, the precursor alone first goes on depositing at 200 °C in rev-vdW-DF2. Only bare C atoms and chains become graphite, so any other fragments can jam the face, and delay that by over 100 K.", "rev-vdW-DF2": 323.0, "r²SCAN+rVV10": 323.0, "optB88-vdW": 323.0}, {"member": "Ni(tmeda)Cl2", "note": "With shared crowding, 723 K. The precursor's carbon has no sink in the model's main runs, so any that stays shuts the face, and limits the growth by assumption. A lack of deposition by the precursor alone, or a window's upper end, is therefore no sign that it's stable. In the other limit, if its carbon can also become graphite with no barrier, which may be too easy, the precursor alone first goes on depositing at 500 °C in rev-vdW-DF2. Only bare C atoms and chains become graphite, so any other fragments can jam the face, and delay that by over 100 K. Each functional takes free Ni(tmeda)Cl2 at its own lowest spin, with 0 unpaired electrons in rev-vdW-DF2, but 2 in r²SCAN+rVV10 and 2 in RPBE. On the face they all began from rev-vdW-DF2's spin, so one that favours another may bind it too weakly, by up to several tenths of an eV.", "rev-vdW-DF2": 698.0, "r²SCAN+rVV10": 773.0, "optB88-vdW": 748.0, "RPBE": 423.0}, {"member": "NiCp(NO)", "note": "Perhaps lower in rev-vdW-DF2, r²SCAN+rVV10 and optB88-vdW. With no Hubbard U, rev-vdW-DF2 forms NiO from its elements with a static energy of -1.50 eV, 40% less in size than r²SCAN+rVV10's -2.51, so it may miss an oxide. The precursor's carbon has no sink in the model's main runs, so any that stays shuts the face, and limits the growth by assumption. A lack of deposition by the precursor alone, or a window's upper end, is therefore no sign that it's stable. Only bare C atoms and chains become graphite, so any other fragments can jam the face, and delay that by over 100 K.", "rev-vdW-DF2": 323.0, "r²SCAN+rVV10": 323.0, "optB88-vdW": 323.0, "RPBE": 448.0}, {"member": "NiCp2", "note": "None up to 923 K in RPBE. Perhaps lower in rev-vdW-DF2, r²SCAN+rVV10 and optB88-vdW. With shared crowding, 348 K. The precursor's carbon has no sink in the model's main runs, so any that stays shuts the face, and limits the growth by assumption. A lack of deposition by the precursor alone, or a window's upper end, is therefore no sign that it's stable. In the other limit, if its carbon can also become graphite with no barrier, which may be too easy, the precursor alone first goes on depositing at 275 °C in rev-vdW-DF2. Only bare C atoms and chains become graphite, so any other fragments can jam the face, and delay that by over 100 K.", "rev-vdW-DF2": 323.0, "r²SCAN+rVV10": 323.0, "optB88-vdW": 323.0}], "agreement": {"all methods but RPBE": {"on_each_member's_sign": {"agree": 10, "disagree": 0}, "on_each_pair's_order": {"agree": 9, "disagree": 0, "too_close_to_tell": 36}}, "all methods": {"on_each_member's_sign": {"agree": 10, "disagree": 0}, "on_each_pair's_order": {"agree": 7, "disagree": 1, "too_close_to_tell": 37}}, "r²SCAN+rVV10 against rev-vdW-DF2": {"on_each_member's_sign": {"agree": 10, "disagree": 0}, "on_each_pair's_order": {"agree": 9, "disagree": 0, "too_close_to_tell": 36}, "mean_difference": 7.5, "mean_absolute_difference_as_percent_of_the_mean_size": 2.1, "mean_absolute_difference_in_changes_between_members_as_percent_of_their_mean_size": 20.0}, "optB88-vdW against rev-vdW-DF2": {"on_each_member's_sign": {"agree": 10, "disagree": 0}, "on_each_pair's_order": {"agree": 9, "disagree": 0, "too_close_to_tell": 36}, "mean_difference": 5.0, "mean_absolute_difference_as_percent_of_the_mean_size": 1.4, "mean_absolute_difference_in_changes_between_members_as_percent_of_their_mean_size": 13.3}, "RPBE against rev-vdW-DF2": {"on_each_member's_sign": {"agree": 3, "disagree": 0}, "on_each_pair's_order": {"agree": 0, "disagree": 1, "too_close_to_tell": 2}, "mean_difference": 150.0, "mean_absolute_difference_as_percent_of_the_mean_size": 74.4, "mean_absolute_difference_in_changes_between_members_as_percent_of_their_mean_size": 233.3}}}, {"quantity": "the lowest temperature at which the precursor by itself goes on depositing if its carbon can also become graphite with no barrier, in K", "methods_and_checks": ["Our own mean-field simulations of thermal ALD on one face of the film, every 25 °C from 50 to 650 °C, with rate constants from plane-wave DFT: rev-vdW-DF2's structures and vibrations, and each functional's single points. Doses are 10 Pa of the precursor for 2 s and 100 Pa of each co-reactant for 10 s. optB88-vdW is close kin to rev-vdW-DF2, and RPBE has no dispersion, which can give a molecule a false barrier to landing. The model has only the film's own surface and buries free carbon only where a quantity says so, so it can miss the decomposition that ends a real window. It assumes that by-products never return, so that an uphill cycle can run, that a dose of Si or B limits itself, and that just one layer of a compound film can react in a cycle, and mixes freely. It also assumes that H and a co-reactant's own species don't crowd the precursor's, though in DFT's layers they do. Many windows rest on that, so a note gives rev-vdW-DF2's value with shared crowding where it differs. Each cycle has its own list of steps, whose choice can change a carbon-bearing precursor's growth hundreds of times, and decide whether there is any. A full layer can jam, since a step's products need their whole size in it, which can give a false lack of growth. Growth can be very sensitive to those sizes: making one residue 7% smaller cut one cycle's a hundredfold, and giving fragments that differ only in H their own sizes, in place of one, moved some onsets by over 200 K, in several functionals alike. Growth counts as the film's where it's near its composition, the precursor doesn't go on depositing with its residues, and no one foreign solid stays favoured, with over one atom a nm² of its foreign elements on the face, through all the doses (in unlimited growth, the precursor's) of the last cycle, or of most of the last ones where they swing. One usually is after some dose, so a real film may be impure. Growth doesn't count as self-limited where a longer dose of the precursor, or of a co-reactant with Al or Zn, was found to raise the deposit steeply, to several layers. All four functionals put every checked deposition from a halide, a carbonyl or RuO4 too far uphill, by about half of its enthalpy's mean size, so a lack of growth, or etching, may be false even where they agree. This model missed our pass mark against published processes (70% of each outcome right, and temperatures within 50 K, better than guessing their median and 75% in order). So did an earlier version, whose cases guided its changes. It ran at its own doses, on flat faces, and is fitted to no case, but wasn't built blind to any. Growth counted, self-limited or not, at any temperature that the paper tried, unless one foreign solid stayed favoured. The figures are rev-vdW-DF2's. Its new cases are too few for a pass. Of 6 processes that grew the metal, it grew it in 3, but all of those are just old cases with one more dose. In 6 that grew an oxide or a nitride, it grew no metal, but nothing else either. For 7 precursors, its temperatures of decomposition were a mean 219 K from the published ones (42% of the absolute temperature; +162 K with its sign), or 120 K (23%; +40 K) if their carbon can become graphite, against 85 K for guessing their median. Many of the published ones are only upper bounds, and one is disputed. On the old cases, which are no test of the changes, it grew the metal in 19 of the 24 that did (RPBE in 4, and rev-vdW-DF2 in 2 if every adsorbate crowds every other), and wrongly in 3 of the 11 that didn't. It was off by 78 K (16%; +58 K) in 18 lowest reported temperatures of growth, against 47 K for guessing, and by 267 K (50%; +255 K) in 8 of decomposition, or 126 K (24%; +37 K) with graphite, against 86 K. Temperatures outside 50 to 650 °C count as those ends, and without graphite 9 of the 15 precursors didn't decompose below 650 °C. Most of the processes that grew the metal burn the ligands of Ru, Rh or Ir, and none confirms the model's growth from a chloride, or of a silicide or an aluminide. The model also missed our pass mark on published processes for Co, Cu, Ni, Pt, W and four nitrides, with no silicide or aluminide among them. They were listed beforehand, but the model was then changed after runs on closely related cycles, and a few weren't calculated. In rev-vdW-DF2 it grew the metal in 13 of 15 that did (7 if every adsorbate crowds every other, and 4 in RPBE), though two of those were only a Cu precursor's own decomposition. The count stayed at 13 until more of nitrogen's steps were added, which made it 14, but that came after these results had been seen, so the gain is no test. It grew the metal in just 2 of 12 more that had been set aside as poorer tests. It grew a conducting nitride in 2 of 10 that did, and only from 450 °C. Of 28 that gave an oxide, another nitride or nothing, it wrongly grew the conductor in 11 (4 with that crowding), and nothing in 14. With O₂ or O₃ as the only co-reactant, all 12 processes of Co, Cu, Ni and W really gave oxides, but it gave the metal in 7. It was off by a mean 122 K (23% of the absolute temperature; +89 K with its sign) in 11 lowest reported temperatures of growth, most of all on the nitrides, against 79 K for guessing their median. In 11 temperatures of decomposition, many only bounds and none on Cu or Ni, it was off by 264 K (51%; +264 K), or 135 K (26%; +84 K) with graphite, against 66 K. Those figures count as 650 °C the 2 that didn't grow below that, and the 7 that didn't decompose (1 with graphite)."], "members": [{"member": "Ni(CH2CHCH2)2", "note": "With shared crowding, 448 K. The precursor's carbon has no sink in the model's main runs, so any that stays shuts the face, and limits the growth by assumption. A lack of deposition by the precursor alone, or a window's upper end, is therefore no sign that it's stable. In the other limit, if its carbon can also become graphite with no barrier, which may be too easy, the precursor alone first goes on depositing at 150 °C in rev-vdW-DF2. Only bare C atoms and chains become graphite, so any other fragments can jam the face, and delay that by over 100 K.", "rev-vdW-DF2": 423.0, "r²SCAN+rVV10": 423.0, "optB88-vdW": 423.0, "RPBE": 848.0}, {"member": "Ni(CH2CHCH2)Cp", "note": "No temperature can be given in RPBE. With shared crowding, 598 K. The precursor's carbon has no sink in the model's main runs, so any that stays shuts the face, and limits the growth by assumption. A lack of deposition by the precursor alone, or a window's upper end, is therefore no sign that it's stable. Only bare C atoms and chains become graphite, so any other fragments can jam the face, and delay that by over 100 K.", "rev-vdW-DF2": 573.0, "r²SCAN+rVV10": 523.0, "optB88-vdW": 573.0}, {"member": "Ni(CO)4", "note": "Perhaps lower in RPBE. With no Hubbard U, rev-vdW-DF2 forms NiO from its elements with a static energy of -1.50 eV, 40% less in size than r²SCAN+rVV10's -2.51, so it may miss an oxide. The precursor's carbon has no sink in the model's main runs, so any that stays shuts the face, and limits the growth by assumption. A lack of deposition by the precursor alone, or a window's upper end, is therefore no sign that it's stable. In the other limit, if its carbon can also become graphite with no barrier, which may be too easy, the precursor alone first goes on depositing at 75 °C in rev-vdW-DF2. Only bare C atoms and chains become graphite, so any other fragments can jam the face, and delay that by over 100 K.", "rev-vdW-DF2": 348.0, "r²SCAN+rVV10": 348.0, "optB88-vdW": 348.0, "RPBE": 323.0}, {"member": "Ni(EtCp)2", "note": "No temperature can be given in RPBE. The precursor's carbon has no sink in the model's main runs, so any that stays shuts the face, and limits the growth by assumption. A lack of deposition by the precursor alone, or a window's upper end, is therefore no sign that it's stable. In the other limit, if its carbon can also become graphite with no barrier, which may be too easy, the precursor alone first goes on depositing at 350 °C in rev-vdW-DF2. Only bare C atoms and chains become graphite, so any other fragments can jam the face, and delay that by over 100 K.", "rev-vdW-DF2": 623.0, "r²SCAN+rVV10": 598.0, "optB88-vdW": 623.0}, {"member": "Ni(Me-amd)2", "note": "No temperature can be given in RPBE. The precursor's carbon has no sink in the model's main runs, so any that stays shuts the face, and limits the growth by assumption. A lack of deposition by the precursor alone, or a window's upper end, is therefore no sign that it's stable. Only bare C atoms and chains become graphite, so any other fragments can jam the face, and delay that by over 100 K.", "rev-vdW-DF2": 573.0, "r²SCAN+rVV10": 573.0, "optB88-vdW": 573.0}, {"member": "Ni(acac)2", "note": "No temperature can be given in RPBE. With no Hubbard U, rev-vdW-DF2 forms NiO from its elements with a static energy of -1.50 eV, 40% less in size than r²SCAN+rVV10's -2.51, so it may miss an oxide. The precursor's carbon has no sink in the model's main runs, so any that stays shuts the face, and limits the growth by assumption. A lack of deposition by the precursor alone, or a window's upper end, is therefore no sign that it's stable. In the other limit, if its carbon can also become graphite with no barrier, which may be too easy, the precursor alone first goes on depositing at 225 °C in rev-vdW-DF2. Only bare C atoms and chains become graphite, so any other fragments can jam the face, and delay that by over 100 K.", "rev-vdW-DF2": 498.0, "r²SCAN+rVV10": 473.0, "optB88-vdW": 473.0}, {"member": "Ni(dmap)2", "note": "No temperature can be given in RPBE. With shared crowding, 448 K. With no Hubbard U, rev-vdW-DF2 forms NiO from its elements with a static energy of -1.50 eV, 40% less in size than r²SCAN+rVV10's -2.51, so it may miss an oxide. The precursor's carbon has no sink in the model's main runs, so any that stays shuts the face, and limits the growth by assumption. A lack of deposition by the precursor alone, or a window's upper end, is therefore no sign that it's stable. In the other limit, if its carbon can also become graphite with no barrier, which may be too easy, the precursor alone first goes on depositing at 150 °C in rev-vdW-DF2. Only bare C atoms and chains become graphite, so any other fragments can jam the face, and delay that by over 100 K.", "rev-vdW-DF2": 423.0, "r²SCAN+rVV10": 448.0, "optB88-vdW": 423.0}, {"member": "Ni(iPr-dad)2", "note": "No temperature can be given in RPBE. With shared crowding, 498 K. The precursor's carbon has no sink in the model's main runs, so any that stays shuts the face, and limits the growth by assumption. A lack of deposition by the precursor alone, or a window's upper end, is therefore no sign that it's stable. In the other limit, if its carbon can also become graphite with no barrier, which may be too easy, the precursor alone first goes on depositing at 200 °C in rev-vdW-DF2. Only bare C atoms and chains become graphite, so any other fragments can jam the face, and delay that by over 100 K.", "rev-vdW-DF2": 473.0, "r²SCAN+rVV10": 498.0, "optB88-vdW": 498.0}, {"member": "Ni(tmeda)Cl2", "note": "With shared crowding, 798 K. The precursor's carbon has no sink in the model's main runs, so any that stays shuts the face, and limits the growth by assumption. A lack of deposition by the precursor alone, or a window's upper end, is therefore no sign that it's stable. In the other limit, if its carbon can also become graphite with no barrier, which may be too easy, the precursor alone first goes on depositing at 500 °C in rev-vdW-DF2. Only bare C atoms and chains become graphite, so any other fragments can jam the face, and delay that by over 100 K. Each functional takes free Ni(tmeda)Cl2 at its own lowest spin, with 0 unpaired electrons in rev-vdW-DF2, but 2 in r²SCAN+rVV10 and 2 in RPBE. On the face they all began from rev-vdW-DF2's spin, so one that favours another may bind it too weakly, by up to several tenths of an eV.", "rev-vdW-DF2": 773.0, "r²SCAN+rVV10": 898.0, "optB88-vdW": 773.0, "RPBE": 598.0}, {"member": "NiCp(NO)", "note": "With shared crowding, 598 K. With no Hubbard U, rev-vdW-DF2 forms NiO from its elements with a static energy of -1.50 eV, 40% less in size than r²SCAN+rVV10's -2.51, so it may miss an oxide. The precursor's carbon has no sink in the model's main runs, so any that stays shuts the face, and limits the growth by assumption. A lack of deposition by the precursor alone, or a window's upper end, is therefore no sign that it's stable. Only bare C atoms and chains become graphite, so any other fragments can jam the face, and delay that by over 100 K.", "rev-vdW-DF2": 573.0, "r²SCAN+rVV10": 548.0, "optB88-vdW": 598.0, "RPBE": 573.0}, {"member": "NiCp2", "note": "No temperature can be given in RPBE. With shared crowding, 573 K. The precursor's carbon has no sink in the model's main runs, so any that stays shuts the face, and limits the growth by assumption. A lack of deposition by the precursor alone, or a window's upper end, is therefore no sign that it's stable. In the other limit, if its carbon can also become graphite with no barrier, which may be too easy, the precursor alone first goes on depositing at 275 °C in rev-vdW-DF2. Only bare C atoms and chains become graphite, so any other fragments can jam the face, and delay that by over 100 K.", "rev-vdW-DF2": 548.0, "r²SCAN+rVV10": 523.0, "optB88-vdW": 548.0}], "agreement": {"all methods but RPBE": {"on_each_member's_sign": {"agree": 11, "disagree": 0}, "on_each_pair's_order": {"agree": 42, "disagree": 0, "too_close_to_tell": 13}}, "all methods": {"on_each_member's_sign": {"agree": 11, "disagree": 0}, "on_each_pair's_order": {"agree": 39, "disagree": 2, "too_close_to_tell": 14}}, "r²SCAN+rVV10 against rev-vdW-DF2": {"on_each_member's_sign": {"agree": 11, "disagree": 0}, "on_each_pair's_order": {"agree": 43, "disagree": 0, "too_close_to_tell": 12}, "mean_difference": 2.27, "mean_absolute_difference_as_percent_of_the_mean_size": 5.6, "mean_absolute_difference_in_changes_between_members_as_percent_of_their_mean_size": 35.6}, "optB88-vdW against rev-vdW-DF2": {"on_each_member's_sign": {"agree": 11, "disagree": 0}, "on_each_pair's_order": {"agree": 46, "disagree": 0, "too_close_to_tell": 9}, "mean_difference": 2.27, "mean_absolute_difference_as_percent_of_the_mean_size": 1.3, "mean_absolute_difference_in_changes_between_members_as_percent_of_their_mean_size": 9.6}, "RPBE against rev-vdW-DF2": {"on_each_member's_sign": {"agree": 4, "disagree": 0}, "on_each_pair's_order": {"agree": 3, "disagree": 2, "too_close_to_tell": 1}, "mean_difference": 56.2, "mean_absolute_difference_as_percent_of_the_mean_size": 29.5, "mean_absolute_difference_in_changes_between_members_as_percent_of_their_mean_size": 128.1}}}, {"quantity": "the width of the film's window of self-limited growth up to 400 °C, in K (25 for each temperature in it)", "methods_and_checks": ["Our own mean-field simulations of thermal ALD on one face of the film, every 25 °C from 50 to 650 °C, with rate constants from plane-wave DFT: rev-vdW-DF2's structures and vibrations, and each functional's single points. Doses are 10 Pa of the precursor for 2 s and 100 Pa of each co-reactant for 10 s. optB88-vdW is close kin to rev-vdW-DF2, and RPBE has no dispersion, which can give a molecule a false barrier to landing. The model has only the film's own surface and buries free carbon only where a quantity says so, so it can miss the decomposition that ends a real window. It assumes that by-products never return, so that an uphill cycle can run, that a dose of Si or B limits itself, and that just one layer of a compound film can react in a cycle, and mixes freely. It also assumes that H and a co-reactant's own species don't crowd the precursor's, though in DFT's layers they do. Many windows rest on that, so a note gives rev-vdW-DF2's value with shared crowding where it differs. Each cycle has its own list of steps, whose choice can change a carbon-bearing precursor's growth hundreds of times, and decide whether there is any. A full layer can jam, since a step's products need their whole size in it, which can give a false lack of growth. Growth can be very sensitive to those sizes: making one residue 7% smaller cut one cycle's a hundredfold, and giving fragments that differ only in H their own sizes, in place of one, moved some onsets by over 200 K, in several functionals alike. Growth counts as the film's where it's near its composition, the precursor doesn't go on depositing with its residues, and no one foreign solid stays favoured, with over one atom a nm² of its foreign elements on the face, through all the doses (in unlimited growth, the precursor's) of the last cycle, or of most of the last ones where they swing. One usually is after some dose, so a real film may be impure. Growth doesn't count as self-limited where a longer dose of the precursor, or of a co-reactant with Al or Zn, was found to raise the deposit steeply, to several layers. All four functionals put every checked deposition from a halide, a carbonyl or RuO4 too far uphill, by about half of its enthalpy's mean size, so a lack of growth, or etching, may be false even where they agree. This model missed our pass mark against published processes (70% of each outcome right, and temperatures within 50 K, better than guessing their median and 75% in order). So did an earlier version, whose cases guided its changes. It ran at its own doses, on flat faces, and is fitted to no case, but wasn't built blind to any. Growth counted, self-limited or not, at any temperature that the paper tried, unless one foreign solid stayed favoured. The figures are rev-vdW-DF2's. Its new cases are too few for a pass. Of 6 processes that grew the metal, it grew it in 3, but all of those are just old cases with one more dose. In 6 that grew an oxide or a nitride, it grew no metal, but nothing else either. For 7 precursors, its temperatures of decomposition were a mean 219 K from the published ones (42% of the absolute temperature; +162 K with its sign), or 120 K (23%; +40 K) if their carbon can become graphite, against 85 K for guessing their median. Many of the published ones are only upper bounds, and one is disputed. On the old cases, which are no test of the changes, it grew the metal in 19 of the 24 that did (RPBE in 4, and rev-vdW-DF2 in 2 if every adsorbate crowds every other), and wrongly in 3 of the 11 that didn't. It was off by 78 K (16%; +58 K) in 18 lowest reported temperatures of growth, against 47 K for guessing, and by 267 K (50%; +255 K) in 8 of decomposition, or 126 K (24%; +37 K) with graphite, against 86 K. Temperatures outside 50 to 650 °C count as those ends, and without graphite 9 of the 15 precursors didn't decompose below 650 °C. Most of the processes that grew the metal burn the ligands of Ru, Rh or Ir, and none confirms the model's growth from a chloride, or of a silicide or an aluminide. The model also missed our pass mark on published processes for Co, Cu, Ni, Pt, W and four nitrides, with no silicide or aluminide among them. They were listed beforehand, but the model was then changed after runs on closely related cycles, and a few weren't calculated. In rev-vdW-DF2 it grew the metal in 13 of 15 that did (7 if every adsorbate crowds every other, and 4 in RPBE), though two of those were only a Cu precursor's own decomposition. The count stayed at 13 until more of nitrogen's steps were added, which made it 14, but that came after these results had been seen, so the gain is no test. It grew the metal in just 2 of 12 more that had been set aside as poorer tests. It grew a conducting nitride in 2 of 10 that did, and only from 450 °C. Of 28 that gave an oxide, another nitride or nothing, it wrongly grew the conductor in 11 (4 with that crowding), and nothing in 14. With O₂ or O₃ as the only co-reactant, all 12 processes of Co, Cu, Ni and W really gave oxides, but it gave the metal in 7. It was off by a mean 122 K (23% of the absolute temperature; +89 K with its sign) in 11 lowest reported temperatures of growth, most of all on the nitrides, against 79 K for guessing their median. In 11 temperatures of decomposition, many only bounds and none on Cu or Ni, it was off by 264 K (51%; +264 K), or 135 K (26%; +84 K) with graphite, against 66 K. Those figures count as 650 °C the 2 that didn't grow below that, and the 7 that didn't decompose (1 with graphite)."], "members": [{"member": "Ni(CH2CHCH2)2", "note": "With shared crowding, 50 K. The precursor's own deposition leaves 0 K of rev-vdW-DF2's window if its carbon can also become graphite with no barrier. At 200 °C rev-vdW-DF2 favours solid C after Ni(CH2CHCH2)2, by 1.19 eV an atom; and C after CH3CH2I, by 1.13 eV an atom. The model keeps such atoms on top, for another dose to remove, so a real film may be less pure, or that solid. The precursor's carbon has no sink in the model's main runs, so any that stays shuts the face, and limits the growth by assumption. A lack of deposition by the precursor alone, or a window's upper end, is therefore no sign that it's stable. In the other limit, if its carbon can also become graphite with no barrier, which may be too easy, the precursor alone first goes on depositing at 150 °C in rev-vdW-DF2. Only bare C atoms and chains become graphite, so any other fragments can jam the face, and delay that by over 100 K.", "rev-vdW-DF2": 100.0, "r²SCAN+rVV10": 150.0, "optB88-vdW": 75.0, "RPBE": 0.0}, {"member": "Ni(CH2CHCH2)Cp", "note": "The precursor's own deposition leaves 25 K of rev-vdW-DF2's window if its carbon can also become graphite with no barrier. At 350 °C rev-vdW-DF2 favours solid C after Ni(CH2CHCH2)Cp, by 1.00 eV an atom; and C after CH3CH2I, by 1.05 eV an atom. The model keeps such atoms on top, for another dose to remove, so a real film may be less pure, or that solid. The precursor's carbon has no sink in the model's main runs, so any that stays shuts the face, and limits the growth by assumption. A lack of deposition by the precursor alone, or a window's upper end, is therefore no sign that it's stable. Only bare C atoms and chains become graphite, so any other fragments can jam the face, and delay that by over 100 K.", "rev-vdW-DF2": 150.0, "r²SCAN+rVV10": 175.0, "optB88-vdW": 150.0, "RPBE": 0.0}, {"member": "Ni(CO)4", "note": "With no Hubbard U, rev-vdW-DF2 forms NiO from its elements with a static energy of -1.50 eV, 40% less in size than r²SCAN+rVV10's -2.51, so it may miss an oxide. The precursor's carbon has no sink in the model's main runs, so any that stays shuts the face, and limits the growth by assumption. A lack of deposition by the precursor alone, or a window's upper end, is therefore no sign that it's stable. In the other limit, if its carbon can also become graphite with no barrier, which may be too easy, the precursor alone first goes on depositing at 75 °C in rev-vdW-DF2. Only bare C atoms and chains become graphite, so any other fragments can jam the face, and delay that by over 100 K.", "rev-vdW-DF2": 0.0, "r²SCAN+rVV10": 0.0, "optB88-vdW": 0.0, "RPBE": 0.0}, {"member": "Ni(EtCp)2", "note": "The precursor's carbon has no sink in the model's main runs, so any that stays shuts the face, and limits the growth by assumption. A lack of deposition by the precursor alone, or a window's upper end, is therefore no sign that it's stable. In the other limit, if its carbon can also become graphite with no barrier, which may be too easy, the precursor alone first goes on depositing at 350 °C in rev-vdW-DF2. Only bare C atoms and chains become graphite, so any other fragments can jam the face, and delay that by over 100 K. At 400 °C in r²SCAN+rVV10, where no growth is given, Ni starts to deposit within 200 more cycles, though perhaps not as the pure film. A functional was run so long at one temperature at most, so growth may start late at others too.", "rev-vdW-DF2": 0.0, "r²SCAN+rVV10": 0.0, "optB88-vdW": 0.0, "RPBE": 0.0}, {"member": "Ni(Me-amd)2", "note": "With shared crowding, 25 K. The precursor's own deposition leaves 25 K of rev-vdW-DF2's window if its carbon can also become graphite with no barrier. At 350 °C rev-vdW-DF2 favours solid C after Ni(Me-amd)2, by 0.99 eV an atom; and C after CH3CH2I, by 1.13 eV an atom. The model keeps such atoms on top, for another dose to remove, so a real film may be less pure, or that solid. The precursor's carbon has no sink in the model's main runs, so any that stays shuts the face, and limits the growth by assumption. A lack of deposition by the precursor alone, or a window's upper end, is therefore no sign that it's stable. Only bare C atoms and chains become graphite, so any other fragments can jam the face, and delay that by over 100 K.", "rev-vdW-DF2": 150.0, "r²SCAN+rVV10": 125.0, "optB88-vdW": 125.0, "RPBE": 0.0}, {"member": "Ni(acac)2", "note": "With shared crowding, 100 K. The precursor's own deposition leaves 25 K of rev-vdW-DF2's window if its carbon can also become graphite with no barrier. The model keeps such atoms on top, for another dose to remove, so a real film may be less pure, or that solid. With no Hubbard U, rev-vdW-DF2 forms NiO from its elements with a static energy of -1.50 eV, 40% less in size than r²SCAN+rVV10's -2.51, so it may miss an oxide. The precursor's carbon has no sink in the model's main runs, so any that stays shuts the face, and limits the growth by assumption. A lack of deposition by the precursor alone, or a window's upper end, is therefore no sign that it's stable. In the other limit, if its carbon can also become graphite with no barrier, which may be too easy, the precursor alone first goes on depositing at 225 °C in rev-vdW-DF2. Only bare C atoms and chains become graphite, so any other fragments can jam the face, and delay that by over 100 K.", "rev-vdW-DF2": 225.0, "r²SCAN+rVV10": 225.0, "optB88-vdW": 225.0, "RPBE": 0.0}, {"member": "Ni(dmap)2", "note": "With shared crowding, 25 K. At 275 °C rev-vdW-DF2 favours solid C after Ni(dmap)2, by 1.07 eV an atom; and C after CH3CH2I, by 1.00 eV an atom. The model keeps such atoms on top, for another dose to remove, so a real film may be less pure, or that solid. With no Hubbard U, rev-vdW-DF2 forms NiO from its elements with a static energy of -1.50 eV, 40% less in size than r²SCAN+rVV10's -2.51, so it may miss an oxide. The precursor's carbon has no sink in the model's main runs, so any that stays shuts the face, and limits the growth by assumption. A lack of deposition by the precursor alone, or a window's upper end, is therefore no sign that it's stable. In the other limit, if its carbon can also become graphite with no barrier, which may be too easy, the precursor alone first goes on depositing at 150 °C in rev-vdW-DF2. Only bare C atoms and chains become graphite, so any other fragments can jam the face, and delay that by over 100 K. At 100 °C in optB88-vdW, where no growth is given, Ni starts to deposit within 200 more cycles, though perhaps not as the pure film. A functional was run so long at one temperature at most, so growth may start late at others too.", "rev-vdW-DF2": 150.0, "r²SCAN+rVV10": 225.0, "optB88-vdW": 125.0, "RPBE": 0.0}, {"member": "Ni(iPr-dad)2", "note": "With shared crowding, 150 K. The precursor's own deposition leaves 0 K of rev-vdW-DF2's window if its carbon can also become graphite with no barrier. At 325 °C rev-vdW-DF2 favours solid C after Ni(iPr-dad)2, by 0.98 eV an atom; and C after CH3CH2I, by 1.04 eV an atom. The model keeps such atoms on top, for another dose to remove, so a real film may be less pure, or that solid. The precursor's carbon has no sink in the model's main runs, so any that stays shuts the face, and limits the growth by assumption. A lack of deposition by the precursor alone, or a window's upper end, is therefore no sign that it's stable. In the other limit, if its carbon can also become graphite with no barrier, which may be too easy, the precursor alone first goes on depositing at 200 °C in rev-vdW-DF2. Only bare C atoms and chains become graphite, so any other fragments can jam the face, and delay that by over 100 K.", "rev-vdW-DF2": 175.0, "r²SCAN+rVV10": 150.0, "optB88-vdW": 150.0, "RPBE": 0.0}, {"member": "Ni(tmeda)Cl2", "note": "The precursor's carbon has no sink in the model's main runs, so any that stays shuts the face, and limits the growth by assumption. A lack of deposition by the precursor alone, or a window's upper end, is therefore no sign that it's stable. In the other limit, if its carbon can also become graphite with no barrier, which may be too easy, the precursor alone first goes on depositing at 500 °C in rev-vdW-DF2. Only bare C atoms and chains become graphite, so any other fragments can jam the face, and delay that by over 100 K. Each functional takes free Ni(tmeda)Cl2 at its own lowest spin, with 0 unpaired electrons in rev-vdW-DF2, but 2 in r²SCAN+rVV10 and 2 in RPBE. On the face they all began from rev-vdW-DF2's spin, so one that favours another may bind it too weakly, by up to several tenths of an eV.", "r²SCAN+rVV10": 150.0, "optB88-vdW": 275.0}, {"member": "NiCl2", "note": "At 275 °C rev-vdW-DF2 favours solid NiCl2 after NiCl2, by 0.06 eV an atom. The model keeps such atoms on top, for another dose to remove, so a real film may be less pure, or that solid. For this halide the functionals may err downhill. rev-vdW-DF2's enthalpy of NiCl2(g) → Ni(s) + Cl2(g) at 25 °C is 0.29 eV, 63% under CCSD(T)'s 0.78 (which uses the metal's measured sublimation), and optB88-vdW's is near it. So their growth, above all by the precursor alone, may be false or begin too cold. In rev-vdW-DF2 NiCl2's dose is over 10,000 times its vapour pressure at 50 to 275 °C, so it would probably just condense there. The model doesn't let it, so any growth there may be false.", "r²SCAN+rVV10": 225.0, "RPBE": 375.0}, {"member": "NiCp(NO)", "note": "With shared crowding, 175 K. The precursor's own deposition leaves 25 K of rev-vdW-DF2's window if its carbon can also become graphite with no barrier. At 350 °C rev-vdW-DF2 favours solid C after NiCp(NO), by 1.21 eV an atom; and C after CH3CH2I, by 1.13 eV an atom. The model keeps such atoms on top, for another dose to remove, so a real film may be less pure, or that solid. With no Hubbard U, rev-vdW-DF2 forms NiO from its elements with a static energy of -1.50 eV, 40% less in size than r²SCAN+rVV10's -2.51, so it may miss an oxide. The precursor's carbon has no sink in the model's main runs, so any that stays shuts the face, and limits the growth by assumption. A lack of deposition by the precursor alone, or a window's upper end, is therefore no sign that it's stable. Only bare C atoms and chains become graphite, so any other fragments can jam the face, and delay that by over 100 K.", "rev-vdW-DF2": 150.0, "r²SCAN+rVV10": 175.0, "optB88-vdW": 175.0, "RPBE": 200.0}, {"member": "NiCp2", "note": "With shared crowding, 200 K. The precursor's own deposition leaves 0 K of rev-vdW-DF2's window if its carbon can also become graphite with no barrier. At 350 °C rev-vdW-DF2 favours solid C after NiCp2, by 1.06 eV an atom; and C after CH3CH2I, by 1.06 eV an atom. The model keeps such atoms on top, for another dose to remove, so a real film may be less pure, or that solid. The precursor's carbon has no sink in the model's main runs, so any that stays shuts the face, and limits the growth by assumption. A lack of deposition by the precursor alone, or a window's upper end, is therefore no sign that it's stable. In the other limit, if its carbon can also become graphite with no barrier, which may be too easy, the precursor alone first goes on depositing at 275 °C in rev-vdW-DF2. Only bare C atoms and chains become graphite, so any other fragments can jam the face, and delay that by over 100 K.", "rev-vdW-DF2": 150.0, "r²SCAN+rVV10": 275.0, "optB88-vdW": 150.0, "RPBE": 0.0}]}]}